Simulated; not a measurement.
{"title": "Ordered monolayers of R–OH (R = 1H,1H,2H,2H-perfluorodecyl) on bare Co(0001)", "method": "Plane-wave PAW DFT in VASP 6.6.1, at 0 K with no vibrations. rev-vdW-DF2 relaxed the structures, and r²SCAN+rVV10, optB88-vdW and BEEF-vdW are single points on those. The three vdW-DFs use VASP's recommended PAW datasets at 500 eV, and r²SCAN+rVV10 harder ones at 600 eV. The single points have real-space projectors, a dipole correction and on a metal a finer mesh of k-points than the relaxations. Smearing is Gaussian, of 0.15 eV on a metal and otherwise 0.03, and energies are extrapolated to none. At each density, rigid molecules with extended chains were packed from random starts, the learned potential PET-MAD-S with D3 relaxed and varied the best of those, and DFT relaxed the lowest few. The free molecule is the lowest of up to four conformers, with its chain extended. The face is a ferromagnet, with collinear spins.", "known_errors": "This kind of calculation missed our marks against measured monolayers, each of which was compared at its measured density, or else at the one with the lowest energy per molecule. For 33 layers the change of work function was off by 0.5 to 0.6 eV (69 to 87%, by the functional), mostly too negative, which is about as poor as guessing one value. Only 8 of those were measured from a clean face, and there rev-vdW-DF2 was off by 0.4 eV (56%). The tilts of 22 were off by 23° (109%), mostly too large. The thicknesses of 13 were off by 18%, and the densities of 18 by 19%, both mostly too small. The energies are unchecked. A second, harder search of 55 random layers found a packing over 0.1 eV lower for 3 of them, by up to 0.3 eV (16%). It moved their changes of work function, which depend strongly on the packing, by about 0.14 eV (12%) on average, and by up to 1.6 eV. Finer k-points moved 16 layers' energies by at most 0.02 eV (0.3% on average). The layer is a perfect crystal with at most three molecules in its cell, on a flat face. So small a cell can space the heads unevenly, which overstates a layer's crowding. A real layer has disordered chains, domains and pinholes, and may rebuild the face, as thiolates do on Cu, Ag and Au by binding adatoms. The search started from the stated form of the head, with acidic protons free to move, so another form may be lower. No barrier to forming the layer, or to its falling apart, was calculated. The energies leave out the entropy that a gas loses on binding, and any solvent, so they don't by themselves say which density forms. ", "face": {"name": "bare Co(0001)", "made": "The slab was cut from the bulk crystal, with 4 atomic layers. The lowest 2 are held at the bulk's places. It keeps the lattice constants of r²SCAN+rVV10, and was relaxed again in each layer's own cell."}, "molecule": {"formula": "C₁₀H₅F₁₇O", "smiles": "OCCC(F)(F)C(F)(F)C(F)(F)C(F)(F)C(F)(F)C(F)(F)C(F)(F)C(F)(F)F", "R": "1H,1H,2H,2H-perfluorodecyl"}, "equation": "R–OH → RO* + ½ H₂", "notation": "* marks what is on the face, and a negative energy is downhill from the clean face and the gas. A tilt is from the face's normal, and the thickness runs from the clean face's highest atom to each molecule's highest, both other than H, and is averaged over the cell's molecules. The change of work function is that of the vacuum level over the face, against that under the slab. The change of moment is the whole cell's spin less the clean slab's, and is uncertain by about 0.2 μB, a third of a thiolate's.", "layers": [{"molecules_per_nm²": 3.81, "area_per_molecule_Å²": 26.3, "molecules_in_the_cell": 2, "k_points": "4×8, and 3×6 in r²SCAN+rVV10", "energy_of_the_equation_per_molecule_eV": {"rev-vdW-DF2": -1.38, "r²SCAN+rVV10": -1.77, "optB88-vdW": -1.95, "BEEF-vdW": -1.23}, "energy_per_area_in_rev-vdW-DF2_eV_per_nm²": -5.3, "change_of_work_function_eV": {"rev-vdW-DF2": 0.29, "r²SCAN+rVV10": 0.27, "optB88-vdW": 0.34, "BEEF-vdW": 0.47}, "change_of_moment_per_molecule_μB": {"rev-vdW-DF2": 0.0, "r²SCAN+rVV10": 0.5, "optB88-vdW": 0.0, "BEEF-vdW": 0.0}, "work_function_of_the_clean_slab_eV": {"rev-vdW-DF2": 5.23, "r²SCAN+rVV10": 5.12, "optB88-vdW": 5.24, "BEEF-vdW": 5.14}, "tilt_of_each_tail_degrees": [28, 26], "thickness_Å": 14.3, "gauche_bonds_within_the_cell's_tails": 0, "each_molecule's_bonds_to_the_face_Å": ["O–Co 1.97, O–Co 1.99, O–Co 1.99", "O–Co 1.98, O–Co 1.99, O–Co 2.01"], "packings_relaxed_with_the_potential": 80, "DFT's_other_packings_above_it_eV_per_molecule": [0.09, 0.1]}, {"molecules_per_nm²": 3.17, "area_per_molecule_Å²": 31.5, "molecules_in_the_cell": 1, "k_points": "7×9, and 5×6 in r²SCAN+rVV10", "energy_of_the_equation_per_molecule_eV": {"rev-vdW-DF2": -1.38, "r²SCAN+rVV10": -1.73, "optB88-vdW": -1.95, "BEEF-vdW": -1.18}, "energy_per_area_in_rev-vdW-DF2_eV_per_nm²": -4.4, "change_of_work_function_eV": {"rev-vdW-DF2": -0.61, "r²SCAN+rVV10": -0.64, "optB88-vdW": -0.58, "BEEF-vdW": -0.46}, "change_of_moment_per_molecule_μB": {"rev-vdW-DF2": 0.0, "r²SCAN+rVV10": 0.6, "optB88-vdW": 0.0, "BEEF-vdW": 0.1}, "work_function_of_the_clean_slab_eV": {"rev-vdW-DF2": 5.23, "r²SCAN+rVV10": 5.11, "optB88-vdW": 5.24, "BEEF-vdW": 5.14}, "tilt_of_each_tail_degrees": [44], "thickness_Å": 12.1, "gauche_bonds_within_the_cell's_tails": 0, "each_molecule's_bonds_to_the_face_Å": ["O–Co 1.99, O–Co 2.00, O–Co 2.01"], "packings_relaxed_with_the_potential": 68, "DFT's_other_packings_above_it_eV_per_molecule": [0.0, 0.02]}, {"molecules_per_nm²": 2.72, "area_per_molecule_Å²": 36.8, "molecules_in_the_cell": 1, "k_points": "7×7, and 5×5 in r²SCAN+rVV10", "energy_of_the_equation_per_molecule_eV": {"rev-vdW-DF2": -1.36, "r²SCAN+rVV10": -1.6, "optB88-vdW": -1.84, "BEEF-vdW": -1.2}, "energy_per_area_in_rev-vdW-DF2_eV_per_nm²": -3.7, "change_of_work_function_eV": {"rev-vdW-DF2": -0.75, "r²SCAN+rVV10": -0.83, "optB88-vdW": -0.73, "BEEF-vdW": -0.62}, "change_of_moment_per_molecule_μB": {"rev-vdW-DF2": 0.0, "r²SCAN+rVV10": 0.7, "optB88-vdW": 0.0, "BEEF-vdW": 0.1}, "work_function_of_the_clean_slab_eV": {"rev-vdW-DF2": 5.23, "r²SCAN+rVV10": 5.11, "optB88-vdW": 5.23, "BEEF-vdW": 5.14}, "tilt_of_each_tail_degrees": [48], "thickness_Å": 11.8, "gauche_bonds_within_the_cell's_tails": 0, "each_molecule's_bonds_to_the_face_Å": ["O–Co 1.98, O–Co 1.98, O–Co 2.02"], "packings_relaxed_with_the_potential": 54, "DFT's_other_packings_above_it_eV_per_molecule": [0.0, 0.02]}], "between_the_densities": {"molecules_per_nm²_with_the_lowest_energy_per_molecule": {"rev-vdW-DF2": 3.17, "r²SCAN+rVV10": 3.81, "optB88-vdW": 3.17, "BEEF-vdW": 3.81}, "one_density_is_within_0.05_eV_of_the_lowest_in_every_method": true, "energy_of_each_added_molecule_eV": {"from 2.72 to 3.17 per nm²": {"rev-vdW-DF2": -1.5, "r²SCAN+rVV10": -2.5, "optB88-vdW": -2.7, "BEEF-vdW": -1.1}, "from 3.17 to 3.81 per nm²": {"rev-vdW-DF2": -1.4, "r²SCAN+rVV10": -2.0, "optB88-vdW": -1.9, "BEEF-vdW": -1.5}}, "note": "An added molecule's energy is a small difference between two layers, which magnifies their errors several times."}, "structure_of_one_layer": {"molecules_per_nm²": 3.17, "cell_Å": [[-1.232, 6.4, 0.0], [-4.927, 0.0, 0.0], [0.0, 0.0, 42.0]], "atoms_Å": ["Co -2.46 1.42 1.00 held", "Co -1.23 0.71 3.00 held", "Co -2.46 1.41 5.01", "Co -1.23 0.71 6.95", "Co -3.69 3.56 1.00 held", "Co -2.46 2.84 3.00 held", "Co -3.69 3.57 5.05", "Co -2.46 2.81 6.93", "Co -4.93 5.69 1.00 held", "Co -3.69 4.98 3.00 held", "Co -4.92 5.68 5.06", "Co -3.67 4.99 7.06", "Co -4.93 1.42 1.00 held", "Co -3.69 0.71 3.00 held", "Co -4.92 1.43 5.02", "Co -3.69 0.74 6.95", "Co -1.23 3.56 1.00 held", "Co -4.93 2.84 3.00 held", "Co -1.22 3.56 5.05", "Co -4.92 2.83 7.02", "Co -2.46 5.69 1.00 held", "Co -1.23 4.98 3.00 held", "Co -2.46 5.68 5.03", "Co -1.25 4.99 7.04", "O -3.72 -2.15 8.42", "C -3.92 -2.51 9.80", "C -4.58 -1.40 10.61", "C -3.64 -0.37 11.20", "F -3.11 0.46 10.24", "F -2.57 -1.00 11.82", "C -4.35 0.50 12.29", "F -4.91 -0.36 13.19", "F -5.36 1.19 11.65", "C -3.50 1.53 13.10", "F -2.49 0.86 13.71", "F -2.96 2.44 12.22", "C -4.30 2.32 14.20", "F -5.27 3.06 13.56", "F -4.89 1.43 15.03", "C -3.45 3.30 15.08", "F -2.47 2.58 15.71", "F -2.87 4.23 14.26", "C -4.27 4.06 16.19", "F -5.27 4.77 15.58", "F -4.81 3.15 17.04", "C -3.43 5.08 17.04", "F -2.89 6.02 16.22", "F -2.43 4.40 17.68", "C -4.22 5.85 18.15", "F -3.35 6.68 18.77", "F -5.21 6.59 17.61", "F -4.75 5.00 19.06", "H -4.58 -3.39 9.82", "H -2.94 -2.80 10.22", "H -5.11 -1.88 11.45", "H -5.34 -0.88 10.00"]}, "run_times": ["rev-vdW-DF2 relaxation of a molecule in VASP, with the learned potential PET-MAD-S choosing the steps, 2 runs (33 atoms): 599 to 876 s each on 32 vCPUs (AMD EPYC).", "single points of a molecule in VASP, in rev-vdW-DF2, optB88-vdW, BEEF-vdW (33 atoms): 692 s on 32 vCPUs (AMD EPYC).", "single points of a molecule in VASP, in r²SCAN+rVV10 (33 atoms): 335 s on 32 vCPUs (AMD EPYC).", "rev-vdW-DF2 relaxation of a molecule in VASP, with the learned potential PET-MAD-S choosing the steps (2 atoms): 160 s on 8 vCPUs (AMD EPYC).", "single points of a molecule in VASP, in rev-vdW-DF2, optB88-vdW, BEEF-vdW (2 atoms): 206 s on 8 vCPUs (AMD EPYC).", "single points of a molecule in VASP, in r²SCAN+rVV10 (2 atoms): 183 s on 8 vCPUs (AMD EPYC).", "search over packings with the learned potential PET-MAD-S and D3 (104 atoms): 1,067 s on 32 vCPUs (AMD EPYC).", "rev-vdW-DF2 relaxation in VASP, with the learned potential PET-MAD-S choosing the steps, 9 runs (56 to 104 atoms): 4,216 to 20,507 s each on 32 vCPUs (AMD EPYC, Intel Xeon).", "rev-vdW-DF2 relaxation in VASP, with the learned potential PET-MAD-S choosing the steps, 6 runs (24 to 40 atoms): 2,339 to 10,462 s each on 16 vCPUs (AMD EPYC).", "single points in VASP, with no result as it ran out of memory: 8,277 s on 32 vCPUs (AMD EPYC).", "single points in VASP, in rev-vdW-DF2, optB88-vdW, BEEF-vdW, with spin (104 atoms): 14,211 s on 60 vCPUs (AMD EPYC).", "single points in VASP, with no result as it passed its time limit: 39,604 s on 32 vCPUs (AMD EPYC).", "single points in VASP, in r²SCAN+rVV10, with spin (104 atoms): 21,138 s on 60 vCPUs (Intel Xeon).", "single points in VASP, in rev-vdW-DF2, optB88-vdW, BEEF-vdW, with spin, 5 runs (24 to 60 atoms): 4,740 to 14,797 s each on 32 vCPUs (AMD EPYC, Intel Xeon).", "single points in VASP, in r²SCAN+rVV10, with spin, 5 runs (24 to 60 atoms): 8,538 to 19,059 s each on 32 vCPUs (AMD EPYC, Intel Xeon).", "search over packings with the learned potential PET-MAD-S and D3, 2 runs (56 to 60 atoms): 337 to 405 s each on 16 vCPUs (AMD EPYC)."]}